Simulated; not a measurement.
{"formula": "La4FeOS6", "space_group": "P6_3mc", "property": "Bader charges", "method": {"name": "r²SCAN, with Bader's analysis of the density", "program": "our DFT code", "known_error": "In our tests on over 100 crystals, our DFT code's and VASP's mean charges of an element differed by 0.01 e in the median, and by about 0.3 e at most, in perchlorates, where our DFT code's match a calculation with all the electrons."}, "notes": ["Sites are numbered by element in the order of the structure's list, and are given only where an element's atoms differ by 0.05 e or more.", "A Bader charge is not an oxidation state: in a salt it's usually smaller, and in an alloy it also counts how the atoms share the space.", "Our own script averages the atoms' charges, and gives any maximum of the density on a bond between two like atoms of a non-metal or metalloid to those atoms.", "The remaining notes are on the crystal's structure and ground state.", "r²SCAN can choose the wrong magnetic order, or give one to a crystal that really has none."], "caution": "The crystal's structure or ground state is in some doubt; see the notes after the results.", "structure": {"cell": {"a": 9.49, "c": 6.824}, "sites": [["La", "2b", "1/3", "2/3", 0], ["La", "6c", 0.1967, 0.8033, 0.466], ["Fe", "2a", 0, 0, 0.2824], ["O", "2b", "1/3", "2/3", 0.3449], ["S", "6c", 0.1198, 0.8802, 0.0683], ["S", "6c", 0.4698, 0.5302, 0.7458]], "relaxed_in": "r²SCAN", "starting_structure": "a guess, made by putting other elements into a known structure and scaling its cell"}, "values": {"mean_charges_e": {"La": 1.96, "Fe": 1.06, "O": -1.36, "S": -1.26}, "charges_of_unlike_sites_e": {"S1": -1.23, "S2": -1.28}, "mean_basin_volumes_Å3": {"La": 20.1, "Fe": 11.9, "O": 13.2, "S": 26.7}}, "ground_state": {"method": "r²SCAN", "program": "our DFT code", "energy_above_hull_meV_per_atom": 32, "magnetic_order": "ferromagnetic", "kind_of_order_is_decided_in_this_method": false}, "notes_on_the_results": {"notes": ["The remaining notes are on the crystal's structure and ground state.", "Another structure of this formula, one built by analogy with a form of Nd₄FeOS₆, in space group P3m1, lies 5 meV per atom below the crystal.", "The magnetic order is undecided, since an order that lay near or below parallel spins in rougher runs has no final run on this structure.", "A distortion to a lower symmetry strains the crystal by up to 1.0% and shifts atoms by up to 0.09 Å, which is averaged out in the structure that is given.", "Without a U, the gap in r²SCAN of a compound with moments on an open d shell can be several times too narrow."]}, "run_times": {"this_property": ["Our DFT code, r²SCAN single point with Bader charges (48 atoms, 48 k-points, spin-polarised): 5.8 min on 16 vCPUs (AMD EPYC)."]}}